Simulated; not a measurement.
{"reaction": "SiCl3(CH2CH2CH3) + Si(O)(OSiH3)3 → SiCl3(CH2CH2CH2) + Si(OH)(OSiH3)3", "site": "Si(O)(OSiH3)3 stands for a non-bridging oxygen, which is an Si–O radical. The surface is silica.", "what": "Abstraction. It breaks C–H, and makes O–H.", "about": "In area-selective deposition, unwanted growth often starts at a few sites or flaws of the surface that should stay bare. This is one first reaction at such a site, of a precursor, a fragment of one, an inhibitor, a co-reactant or a by-product. The second reactant is a small molecule that stands for one site of a surface, and its other groups only cap the bonds that would go on into the solid. It's free in the gas, so it lacks the solid's stiffness, crowding and neighbouring sites, and a cap that bends round and binds can set a value or a trend. Each molecule is taken as a monomer, though some dimerise, as many of Al's do. The entropies and rates are those of two free molecules, so they don't give a chance of sticking to a surface. The reaction was listed by rule, so the same pair may react faster in another way, and its molecules may never have been made. A complex may be held by a cap, and needn't be the lowest. Formulas show which atoms were joined at the start, and no multiple bonds.", "method": {"program": "PySCF 2.15.1, in Gaussian basis sets with density fitting. Elements beyond Kr have scalar-relativistic core potentials, and lighter ones no relativity.", "search": "The learned potential OrbMol-v2 searched each molecule's shapes, conformers and spins. It sought the path from random guesses with the bonds half made, and by drawing the free molecules together, and followed each saddle down on both sides. Isomers of one complex are taken to interconvert freely.", "structures": "The lowest few forms of each molecule and the lowest path's saddles were relaxed in ωB97X-D3(BJ), in def2-TZVP with def2-SVP on C and H. So were that path's intermediates, and the reactants' complex and the deepest one where the potential binds them by over 34 kJ/mol, in one whole spin. That functional also gave the harmonic vibrations (by finite differences), the dipoles, the Mayer bond orders and the Hirshfeld charges, whose free atoms are spherical, spin-restricted Hartree–Fock ones.", "energies": "Single points on those structures in def2-TZVPD, with no counterpoise correction. ωB97M-V is the main method, and each molecule has the spin that is lowest in it. Open shells are unrestricted, and so is a singlet saddle, pair's complex or molecule with a partly filled d shell, where ωB97X-D3(BJ) finds that lower. Those states were tested for stability only in that functional, from which the others start. The d⁰ molecules of Cr, Ru and Os were tested too, unless a doubt says otherwise, but are taken as open shells only where all four functionals prefer that by 8 kJ/mol or more, since exact exchange favours it. Other singlet molecules are restricted and untested. r²SCAN has no exact exchange, and usually puts barriers too low. Spin–orbit coupling is left out, but for the levels of free O, OH and halogen atoms, which are from separate first-order PBE0 runs in our DFT code.", "CCSD(T)": "On restricted Hartree–Fock orbitals with a frozen core, in def2-TZVPP, plus MP2's change on going to def2-QZVPP. It isn't extrapolated to a complete basis. Transition metals' outer s and p shells, and the d shells of Ga to Br and In to I, are correlated in these valence bases with no counterpoise correction, which overbinds their saddles and complexes (by up to 26 kJ/mol, or 39%, in a few tests in MP2).", "thermal_terms": "Ideal gases at 1 bar, of rigid rotors with unscaled harmonic vibrations, each in one conformer. The entropy of modes under about 100 cm⁻¹ is damped by Grimme's formula. All the methods share these terms.", "rates": "Transition-state theory from the free reactants over each saddle, with Eckart's tunnelling. That is in series with their meeting, as hard spheres 5 Å across, and with the products' parting, by detailed balance with such a meeting (or for a single product, with its falling apart at kT/h). They're forward rates, in the limit of high pressure, with any complex in a steady state. An error of 10 kJ/mol changes one eightfold at 300 °C. The shared entropies' error can be tenfold too, and isn't in the spread."}, "known_errors": ["Against measurements on small molecules, ωB97M-V missed three of our five marks. Its reaction enthalpies are off by 7 kJ/mol on average (8%) in 27 cases with no transition metal, which passed, and by 20 (24%) in 14 with one, which missed. Its 16 rates of abstraction are off threefold on average, which passed. Its 12 other rates are off twentyfold, and their changes between like cases by 106%, which missed. The worst are its only two of transition metals: Ti(NMe2)4 with NH3 is ten million times too slow, for no known reason, and Fe(CO)4 with H2, which changes spin, 20,000 times too fast. Its 20 activation energies are off by 7 kJ/mol (42%), which missed. In that order CCSD(T), which lacks that Ti case, is off by 6%, 16%, elevenfold, eightfold and 21%. Four more cases have no calculated rate. Nearly all the rates are of silanes and germanes, and none is of Mo, W, Ru, Rh or Ir, nor of an exchange between centres, a silylation, an addition to an oxo or a transfer of O.", "In 47 random cases with a rate, most of them small, a separate search from other random starts gave one over ten times higher in 1 (2%), by 300,000 times, and over ten times lower in 2.", "DFT refines only the potential's lowest saddle for a stage, unless that fails. ", "No site's model was checked against a measurement on a surface. So a small difference between two sites may be chance."], "molecules": {"SiCl3(CH2CH2CH3)": {"spin": "singlet", "reacting_bonds": ["C–H 1.10 Å, order 0.97"], "charges_e": ["C -0.12"], "dipole_D": 2.25, "symmetry_number": 1}, "Si(O)(OSiH3)3": {"spin": "doublet", "dipole_D": 1.33, "symmetry_number": 1}, "SiCl3(CH2CH2CH2)": {"spin": "doublet", "dipole_D": 1.95, "symmetry_number": 1}, "Si(OH)(OSiH3)3": {"spin": "singlet", "reacting_bonds": ["O–H 0.96 Å, order 0.93"], "charges_e": ["O -0.31"], "dipole_D": 0.85, "symmetry_number": 1}}, "reaction_enthalpy_at_298_K_kJ_mol": {"ωB97M-V": -83.0, "PW6B95-D3(BJ)": -78.3, "PBE0-D3(BJ)": -83.7, "r²SCAN-D4": -86.9, "CCSD(T)": -90.7, "range": "12.4 kJ/mol, 15% of their mean size", "signs": "agree"}, "of_which_zero_point_kJ_mol": -9.3, "reaction_entropy_at_298_K_J_mol_K": 10.0, "ωB97M-V_reaction_free_energy_at_1_bar_kJ_mol": {"100 °C": -87.0, "200 °C": -88.6, "300 °C": -90.6, "400 °C": -92.7}, "paths": [{"whole_spin": "doublet", "tries": 224, "path": "The lowest found. A lower one may exist.", "stages": [{"saddle_between": "the reactants' complex and the products' complex, by descents on the potential, whose saddle is like this one", "imaginary_mode_cm-1": "335i", "enthalpy_over_the_free_reactants_at_298_K_kJ_mol": {"ωB97M-V": -22.0, "PW6B95-D3(BJ)": -34.0, "PBE0-D3(BJ)": -33.1, "r²SCAN-D4": -38.6, "range": "16.6 kJ/mol, 52% of their mean size", "signs": "agree"}, "of_which_zero_point_kJ_mol": -3.1, "entropy_at_298_K_J_mol_K": -227.3, "parting": ["C–H 1.16 Å, order 0.81"], "forming": ["O–H 1.49 Å, order 0.19"], "charge_on_the_first_reactants_atoms_e": 0.15, "spin_on_them": 0.27, "structure_Å": "C 0.00 0.00 0.00; H 0.12 0.90 -0.62; H -0.56 -0.77 -0.55; H 1.08 -0.42 0.10; C -0.58 0.30 1.37; H -1.61 0.68 1.24; H -0.68 -0.63 1.95; C 0.25 1.31 2.17; H 1.28 0.94 2.31; H 0.34 2.27 1.63; Si -0.45 1.68 3.83; Cl -0.70 -0.03 4.92; Cl -2.27 2.56 3.65; Cl 0.77 2.93 4.88; O 2.37 -1.10 0.39; Si 1.99 -2.28 1.49; O 0.65 -3.06 1.05; Si -0.81 -3.54 1.63; H -0.98 -3.10 3.04; H -1.87 -2.93 0.79; H -0.90 -5.02 1.55; O 1.76 -1.68 2.98; Si 2.62 -1.27 4.32; H 4.03 -1.72 4.16; H 2.59 0.20 4.48; H 2.02 -1.92 5.50; O 3.29 -3.25 1.50; Si 4.33 -3.89 0.40; H 3.61 -4.20 -0.86; H 4.89 -5.13 0.97; H 5.42 -2.92 0.12"}], "lowest_complexes_found": [{"what": "the products' complex", "enthalpy_over_the_free_reactants_at_298_K_kJ_mol": {"ωB97M-V": -112.4, "PW6B95-D3(BJ)": -110.5, "PBE0-D3(BJ)": -116.0, "r²SCAN-D4": -114.9, "range": "5.5 kJ/mol, 5% of their mean size", "signs": "agree"}, "entropy_at_298_K_J_mol_K": -193.8, "parting": ["C–H 2.17 Å, order 0.12"], "forming": ["O–H 0.97 Å, order 0.89"], "charge_on_the_first_reactants_atoms_e": 0.28, "spin_on_them": 0.96}, {"what": "the reactants' complex", "enthalpy_over_the_free_reactants_at_298_K_kJ_mol": {"ωB97M-V": -26.8, "PW6B95-D3(BJ)": -31.7, "PBE0-D3(BJ)": -26.2, "r²SCAN-D4": -25.0, "range": "6.7 kJ/mol, 24% of their mean size", "signs": "agree"}, "entropy_at_298_K_J_mol_K": -206.2, "parting": ["C–H 1.10 Å, order 0.97"], "forming": ["O–H 3.59 Å, order 0.00"], "charge_on_the_first_reactants_atoms_e": 0.11, "spin_on_them": 0.04}]}], "rates": {"°C": [100, 200, 300, 400], "log10_rate_constant_cm3_per_molecule_and_s": {"ωB97M-V": [-15.3, -15.8, -16.1, -16.2], "PW6B95-D3(BJ)": [-13.6, -14.4, -15.0, -15.3], "PBE0-D3(BJ)": [-13.7, -14.5, -15.0, -15.4], "r²SCAN-D4": [-12.9, -13.9, -14.5, -14.9], "range": [2.4, 1.9, 1.6, 1.3]}, "ωB97M-V_log10_chance_per_collision": [-5.6, -6.2, -6.5, -6.7], "ωB97M-V_limited_at_300_°C_by": "a saddle", "ωB97M-V_tunnelling_factor_at_the_highest_saddle": [1.0, 1.0, 1.0, 1.0]}, "doubts": ["Some of these results are doubtful; see the notes after them."], "notes_on_the_results": {"doubts": ["Its highest saddle lies below the free reactants in electronic energy, where transition-state theory overstates the rate. No barrier was sought on the way into the complex before it."]}, "run_times": ["search over shapes, conformers and spins, with the learned potential OrbMol-v2, 4 runs (13 to 18 atoms): 20 to 70 s each on 4 vCPUs (AMD EPYC, Intel Xeon).", "ωB97X-D3(BJ) relaxations and vibrations, and single points in four functionals, in PySCF, 2 runs (13 to 14 atoms): 528 to 1,100 s each on 8 vCPUs (AMD EPYC).", "ωB97X-D3(BJ) relaxations and vibrations, and single points in four functionals, in PySCF, 2 runs (17 to 18 atoms): 841 to 2,027 s each on 16 vCPUs (AMD EPYC, Intel Xeon).", "search for a reaction's path, with the learned potential OrbMol-v2, 2 runs (31 atoms): 1,057 to 1,254 s each on 16 vCPUs (AMD EPYC).", "ωB97X-D3(BJ) saddle search and vibrations, and single points in four functionals, in PySCF (31 atoms): 8,872 s on 32 vCPUs (AMD EPYC).", "ωB97X-D3(BJ) relaxation of a complex, its vibrations, and single points in four functionals, in PySCF, 2 runs (31 atoms): 8,832 to 9,118 s each on 32 vCPUs (AMD EPYC).", "CCSD(T) in a triple-zeta basis, and MP2 in that and a quadruple-zeta one, in PySCF (14 atoms): 1,480 s on 16 vCPUs (Intel Xeon).", "CCSD(T) in a triple-zeta basis, and MP2 in that and a quadruple-zeta one, in PySCF, 3 runs (13 to 18 atoms): 2,773 to 15,304 s each on 32 vCPUs (AMD EPYC, Intel Xeon)."]}